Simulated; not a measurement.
{"property": "how strain changes a point defect's energies", "host": "monoclinic ZrO2", "formula": "ZrO2", "defect": "W on a site of Zr", "symbol": "W_Zr", "method": "Plane-wave PAW DFT, in a supercell of 144 sites with one k-point away from Γ, Gaussian smearing of 0.01 eV and no symmetry, at 0 K and without vibrations, dispersion or spin–orbit coupling. Each charge starts from its own lowest site, structure and spin, which a search of many sites, rebonded shapes and random moves had found in r²SCAN and HSE06, without strain and with an older build. HSE06 relaxed the atoms to 0.005 eV/Å without strain, and to 0.01 at each strain of the series. DD-r²SCAN and r²SCAN each moved the atoms again, without strain. Each method has its own lattice and elastic constants, and its cutoff's middle is 510 eV in HSE06, 570 eV in DD-r²SCAN and 570 eV in r²SCAN. DD-r²SCAN is a dielectric-dependent global hybrid on r²SCAN, whose 20.6% of exact exchange is the inverse of r²SCAN's optical permittivity. Each relaxed cell was searched for lower electronic states, with an open shell's net spin held. A strained one starts from the unstrained structure and magnetic order, so another form may come lower under strain. Dipoles come from the stress less the perfect supercell's, averaged over the defect's own symmetry. Charged formation energies have Kumagai and Oba's correction, with r²SCAN's static permittivity and its slope in the strain. Their dipoles take the band edge's own slope, in place of the program's estimated offset.", "known_error": "Against measurements, and as a share of their mean size, HSE06 missed the volumes of 12 dopants in Si, Ge, GaAs and diamond by 20% on average, the pressure shifts of 16 levels in Si, Ge, GaAs and InP by 19%, and the traceless dipoles of 6 defects in Si and diamond by 26%, with every clear sign right. Most of those levels' shifts are largely the band's own. No other host was checked, and so no oxide or nitride.", "definitions": "Strain and stress are positive in tension. The conventional cell's a lies along x and its b in the plane of x and y, and tensors are listed as xx, yy, zz, yz, xz and xy. The elastic dipole is minus the formation energy's slope in the strain, with the atoms' chemical potentials fixed. The relaxation volume is that energy's slope in the pressure, where 1 Å³ is 6.24 meV/GPa. It's the crystal's change of volume at a fixed number of sites. An atom's listed neighbours are only its nearest, and may leave out bonds that are over about a tenth longer. A charged defect's values depend on where its electrons go, and have the Fermi level tied to the valence band's top unless they name the conduction band. Where a strain splits either edge, dipoles and slopes take its mean, while the series takes the highest valence state and the lowest conduction one. Under biaxial strain the crystal is a film on the named plane with a free face, and under uniaxial stress a bar along the named direction with free sides, both by linear elasticity. The values hold only for the printed form and its copies under the host's symmetry. Any form on an unlike site or along an unlike bond wasn't strained, though it can lie close in energy and have slopes of the other sign.", "notes": ["By the search it can also take the charge -1, at which it wasn't strained.", "All the methods share a supercell and k-point that needn't have the host's symmetry. Where an unpaired electron has nearly equal orbitals to choose from, that can pick one or turn the dipole."], "host_crystal": {"space_group": "P2_1/c", "a_b_c_Å": {"HSE06": [5.15, 5.197, 5.323], "DD-r²SCAN": [5.135, 5.199, 5.305], "r²SCAN": [5.153, 5.225, 5.33]}, "β_in_HSE06_degrees": 99.6, "volume_per_atom_Å3": {"HSE06": 11.71, "DD-r²SCAN": 11.65, "r²SCAN": 11.8}, "bulk_modulus_GPa": {"HSE06": 203, "DD-r²SCAN": 185, "r²SCAN": 176}, "elastic_constants_in_HSE06_GPa": {"C11": 344, "C12": 177, "C13": 107, "C15": 45, "C22": 393, "C23": 170, "C25": -6, "C33": 293, "C35": 1, "C44": 87, "C46": -10, "C55": 92, "C66": 130}, "band_gap_eV": {"HSE06": 5.3, "DD-r²SCAN": 6.02, "r²SCAN": 4.15}, "gap_under_pressure_meV_per_GPa": {"HSE06": -3.6, "DD-r²SCAN": 1.9, "r²SCAN": 0.8}, "dipole_to_add_per_unit_charge_for_the_conduction_band_in_HSE06_eV": [0.1, 3.7, -3.5, 0.0, -2.1, 0.0]}, "states": [{"charge": 2, "net_spin_μB": 0, "structure_in_HSE06": {"point_group_within_0.1_Å": "1", "in_words": "One W has 7 O at 1.84 to 2.21 Å, and lies on a site of Zr, which in the perfect crystal has 7 neighbours at a mean 2.15 Å.", "nearest_atoms_Å": ["W 0.00 0.00 0.00", "O -1.12 1.32 0.65", "O -1.52 -1.08 -0.27", "O 0.61 -1.37 1.25", "O 1.47 1.00 -0.87", "O -0.68 0.58 -1.81", "O 1.08 0.99 1.59", "O 1.06 -1.51 -1.22"]}, "Bader_charges_and_volumes_in_HSE06": "W +3.23 e and 8.7 Å³; the perfect host's O -1.36 e and 12.7 Å³; the perfect host's Zr +2.73 e and 9.8 Å³", "elastic_dipole_eV": {"HSE06": [-11.9, -5.8, -0.3, 0.9, 0.7, 1.6], "DD-r²SCAN": [-13.6, -6.4, -3.3, 0.8, 1.0, 1.7], "r²SCAN": [-12.4, -5.6, -2.8, 0.9, 0.8, 1.6]}, "relaxation_volume_Å3": {"HSE06": -4.6, "DD-r²SCAN": -6.9, "r²SCAN": -6.6}, "relaxation_volume_with_the_Fermi_level_at_the_conduction_band_Å3": {"HSE06": -5.7, "DD-r²SCAN": -6.3, "r²SCAN": -6.3}, "slopes_of_the_formation_energy": {"meV_per_%_of_biaxial_strain": {"(0 0 1)": {"HSE06": 178, "DD-r²SCAN": 170, "r²SCAN": 155}}, "meV_per_%_of_strain_under_uniaxial_stress": {"[1 0 0]": {"HSE06": 99, "DD-r²SCAN": 113, "r²SCAN": 104}}}}, {"charge": 1, "net_spin_μB": 1, "structure_in_HSE06": {"point_group_within_0.04_Å": "1", "in_words": "One W has 7 O at 1.91 to 2.22 Å, and lies on a site of Zr, which in the perfect crystal has 7 neighbours at a mean 2.15 Å. The largest moments, in μB, are 0.76 on W.", "nearest_atoms_Å": ["W 0.00 0.00 0.00", "O -1.11 -1.38 0.71", "O -1.55 1.15 -0.26", "O -0.71 -0.61 -1.79", "O 1.50 -1.04 -0.91", "O 0.60 1.46 1.36", "O 1.10 -0.97 1.61", "O 1.08 1.53 -1.19"]}, "Bader_charges_and_volumes_in_HSE06": "W +2.88 e and 9.8 Å³", "elastic_dipole_eV": {"HSE06": [-9.6, -6.6, -2.9, -0.3, -0.5, -1.7], "DD-r²SCAN": [-10.3, -6.9, -3.7, -0.3, -0.5, -1.8], "r²SCAN": [-9.5, -6.4, -3.3, -0.3, -0.5, -1.7]}, "relaxation_volume_Å3": {"HSE06": -4.7, "DD-r²SCAN": -5.6, "r²SCAN": -5.4}, "relaxation_volume_with_the_Fermi_level_at_the_conduction_band_Å3": {"HSE06": -5.3, "DD-r²SCAN": -5.3, "r²SCAN": -5.2}, "slopes_of_the_formation_energy": {"meV_per_%_of_biaxial_strain": {"(0 0 1)": {"HSE06": 133, "DD-r²SCAN": 133, "r²SCAN": 124}}, "meV_per_%_of_strain_under_uniaxial_stress": {"[1 0 0]": {"HSE06": 64, "DD-r²SCAN": 68, "r²SCAN": 63}}}}, {"charge": 0, "net_spin_μB": 2, "structure_in_HSE06": {"point_group_within_0.04_Å": "1", "in_words": "One W has 7 O at 2.02 to 2.19 Å, and lies on a site of Zr, which in the perfect crystal has 7 neighbours at a mean 2.15 Å. The largest moments, in μB, are 1.51 on W.", "nearest_atoms_Å": ["W 0.00 0.00 0.00", "O -1.68 1.09 -0.24", "O -1.22 -1.47 0.77", "O -0.77 -0.69 -1.77", "O 1.55 -1.10 -0.95", "O 0.60 1.47 1.44", "O 1.04 1.52 -1.16", "O 1.08 -1.01 1.61"]}, "Bader_charges_and_volumes_in_HSE06": "W +2.50 e and 11.2 Å³", "elastic_dipole_eV": {"HSE06": [-4.4, -5.2, -4.6, 0.7, -1.4, -0.4], "DD-r²SCAN": [-4.1, -5.4, -4.1, 0.7, -1.5, -0.3], "r²SCAN": [-4.2, -5.4, -4.0, 0.7, -1.6, -0.3]}, "relaxation_volume_Å3": {"HSE06": -3.4, "DD-r²SCAN": -3.2, "r²SCAN": -3.3}, "slopes_of_the_formation_energy": {"meV_per_%_of_biaxial_strain": {"(0 0 1)": {"HSE06": 46, "DD-r²SCAN": 48, "r²SCAN": 49}}, "meV_per_%_of_strain_under_uniaxial_stress": {"[1 0 0]": {"HSE06": 10, "DD-r²SCAN": 8, "r²SCAN": 8}}}}], "levels": [{"transition": "(+2/+1)", "above_the_valence_band_eV": {"HSE06": 2.96, "DD-r²SCAN": 3.25, "r²SCAN": 2.38}, "growth_of_its_distance_from_the_valence_band_meV_per_GPa": {"HSE06": -1, "DD-r²SCAN": 9, "r²SCAN": 7}, "growth_of_its_distance_from_the_conduction_band_meV_per_GPa": {"HSE06": -3, "DD-r²SCAN": -7, "r²SCAN": -7}}, {"transition": "(+1/0)", "above_the_valence_band_eV": {"HSE06": 3.54, "DD-r²SCAN": 3.81, "r²SCAN": 2.88}, "growth_of_its_distance_from_the_valence_band_meV_per_GPa": {"HSE06": 8, "DD-r²SCAN": 15, "r²SCAN": 13}, "growth_of_its_distance_from_the_conduction_band_meV_per_GPa": {"HSE06": -12, "DD-r²SCAN": -13, "r²SCAN": -12}}], "agreement_of_the_methods": "Each of the defect's volumes and slopes has 3 methods. Of the 15 that aren't close to zero, they differ on the sign of 1 (the shift of (+2/+1) from the valence band), and their range is a median 12% of the largest size. They differ on the order of the charges' volumes.", "series_in_HSE06": {"hydrostatic_pressure": {"volume_change_%": [-1.5, 0.0, 1.5], "pressure_GPa": [2.91, 0.0, -3.05], "band_gap_eV": [5.294, 5.296, 5.311], "charge_+2": {"change_in_formation_energy_meV": [-103, 0, 63], "the_same_at_the_conduction_band_meV": [-107, 0, 93], "mean_distance_from_W_to_its_5_nearest_O_Å": [1.938, 1.936, 1.933]}, "charge_+1": {"change_in_formation_energy_meV": [-94, 0, 82], "the_same_at_the_conduction_band_meV": [-96, 0, 97], "mean_distance_from_W_to_its_5_nearest_O_Å": [1.997, 1.999, 2.002]}, "charge_0": {"change_in_formation_energy_meV": [-60, 0, 67], "mean_distance_from_W_to_its_7_nearest_O_Å": [2.1, 2.109, 2.118]}, "(+2/+1)_above_the_valence_band_eV": [2.968, 2.959, 2.977], "(+1/0)_above_the_valence_band_eV": [3.578, 3.544, 3.529]}, "biaxial_strain_on_(0 0 1)": {"strain_%": [-2.0, -1.0, 0.0, 1.0, 2.0], "stress_GPa": [-8.19, -4.09, 0.0, 3.97, 7.74], "volume_change_per_unit_strain": 1.05, "band_gap_eV": [5.553, 5.396, 5.296, 5.226, 5.17], "rise_of_the_valence_top_beyond_its_mean_slope_meV": [-42, -12, 0, -10, -36], "charge_+2": {"change_in_formation_energy_meV": [-464, -206, 0, 148, 245], "the_same_at_the_conduction_band_meV": [50, -7, 0, 8, -7], "mean_distance_from_W_to_its_5_nearest_O_Å": [1.923, 1.93, 1.936, 1.94, 1.942]}, "charge_+1": {"change_in_formation_energy_meV": [-317, -148, 0, 119, 214], "the_same_at_the_conduction_band_meV": [-60, -48, 0, 49, 88], "mean_distance_from_W_to_its_5_nearest_O_Å": [1.983, 1.992, 1.999, 2.006, 2.012]}, "charge_0": {"change_in_formation_energy_meV": [-106, -50, 0, 43, 80], "mean_distance_from_W_to_its_7_nearest_O_Å": [2.096, 2.102, 2.109, 2.116, 2.123]}, "(+2/+1)_above_the_valence_band_eV": [3.106, 3.017, 2.959, 2.93, 2.928], "(+1/0)_above_the_valence_band_eV": [3.755, 3.642, 3.544, 3.468, 3.41]}, "uniaxial_stress_along_[1 0 0]": {"strain_%": [-1.0, 0.0, 1.0], "stress_GPa": [-2.3, 0.0, 2.43], "volume_change_per_unit_strain": 0.47, "band_gap_eV": [5.296, 5.296, 5.285], "charge_+2": {"change_in_formation_energy_meV": [-98, 0, 94], "the_same_at_the_conduction_band_meV": [-99, 0, 72], "mean_distance_from_W_to_its_5_nearest_O_Å": [1.936, 1.936, 1.936]}, "charge_+1": {"change_in_formation_energy_meV": [-62, 0, 62], "the_same_at_the_conduction_band_meV": [-62, 0, 51], "mean_distance_from_W_to_its_5_nearest_O_Å": [1.998, 1.999, 2.001]}, "charge_0": {"change_in_formation_energy_meV": [-9, 0, 11], "mean_distance_from_W_to_its_7_nearest_O_Å": [2.107, 2.109, 2.111]}, "(+2/+1)_above_the_valence_band_eV": [2.995, 2.959, 2.926], "(+1/0)_above_the_valence_band_eV": [3.597, 3.544, 3.493]}}, "run_times": ["HSE06 relaxation and search for lower states of the perfect supercell, in the DFT code (144 atoms): 37 s on one H200.", "HSE06 relaxation and search for lower states, in the DFT code, 3 runs (144 atoms): 29 to 35 s each on one H200.", "HSE06 relaxations and searches for lower states under strain of the perfect supercell, in the DFT code, 2 runs (144 atoms): 54 to 107 s each on one H100.", "HSE06 relaxations and searches for lower states under strain of the perfect supercell, in the DFT code (144 atoms): 51 s on one H200.", "HSE06 relaxations and searches for lower states under strain, in the DFT code, 3 runs (144 atoms): 161 to 242 s each on one H200.", "DD-r²SCAN relaxation and search for lower states of the perfect supercell, in the DFT code (144 atoms): 49 s on one H200.", "DD-r²SCAN relaxation and search for lower states, in the DFT code, 3 runs (144 atoms): 36 to 51 s each on one H200.", "r²SCAN relaxation and search for lower states of the perfect supercell, in the DFT code (144 atoms): 147 s on 8 vCPUs (AMD EPYC).", "r²SCAN relaxation and search for lower states, in the DFT code, 3 runs (144 atoms): 236 to 401 s each on 8 vCPUs (AMD EPYC, Intel Xeon)."]}